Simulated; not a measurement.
{"material": "amorphous Si₇₄Ta₁₉Y₇ oxynitride with 39% N", "family": "silicate, aluminate and oxynitride glasses", "design": {"Al": 0, "Mg": 0, "Sr": 0, "La": 0, "Y": 7, "Sc": 0, "Ta": 19, "Ti": 0, "nitrogen": 39}, "nominal_atomic_percent": {"Si": 27.17, "Ta": 6.97, "Y": 2.57, "O": 38.6, "N": 24.68}, "method": "One small cell of this glass, which a learned potential quenched from the melt. r²SCAN in the DFT code relaxed the atoms without spin, in a cell whose volume the potential had set, and HSE06 was run on the result. A gap lies between a cell's highest filled and lowest empty levels at Γ, so tail and defect states count. The formation energy is from the elements' crystals and O₂ and N₂ molecules, with no correction. The quench is many orders of magnitude faster than any real melt's, and the glass has no hydrogen or pores, so a deposited film may be denser or lighter. This composition may crystallise, unmix or lose nitrogen when it is really melted.", "check_against_measurements": "None of these values has been checked against measurements.", "atoms_in_the_cell": {"N": 19, "O": 29, "Si": 21, "Ta": 5, "Y": 2}, "shows_crystalline_order": false, "formation_energy_ev_per_atom": -2.172, "r2scan_gap_ev": 2.669, "hse06_gap_ev": 3.614, "relaxation": {"converged": true, "steps": 10, "energy_change_ev": -0.26, "largest_force_left_ev_per_angstrom": 0.037}, "structure_from_the_learned_potential": {"cubic_cell_side_angstrom": 10.06, "positions_angstrom": {"N": [[4.258, 4.483, 7.774], [6.939, 9.032, 0.094], [2.952, 6.215, 6.4], [8.345, 1.356, 0.351], [3.996, 8.61, 0.939], [2.053, 6.661, 0.853], [10.054, 6.233, 2.156], [2.628, 3.578, 5.49], [9.948, 1.352, 2.902], [4.123, 3.288, 0.715], [2.196, 5.967, 3.866], [0.611, 8.105, 6.615], [2.244, 8.413, 3.158], [6.994, 1.045, 8.006], [6.032, 0.178, 5.404], [2.582, 0.943, 1.691], [6.357, 8.035, 3.517], [7.594, 0.426, 3.125], [6.887, 3.441, 9.242]], "O": [[0.367, 4.457, 0.07], [9.42, 2.767, 8.37], [3.714, 7.154, 8.779], [2.34, 1.165, 4.234], [10.055, 6.836, 9.193], [5.84, 6.494, 5.778], [4.711, 10.057, 3.065], [9.372, 9.31, 8.88], [6.272, 2.796, 2.409], [9.824, 4.773, 4.608], [1.824, 8.747, 9.116], [8.631, 9.971, 6.234], [5.996, 6.157, 8.893], [1.856, 2.335, 9.542], [1.377, 4.222, 7.711], [9.725, 8.843, 4.154], [4.2, 4.166, 3.386], [3.719, 1.134, 6.485], [5.065, 9.04, 7.569], [4.243, 1.004, 9.557], [5.613, 5.187, 1.326], [7.831, 2.349, 5.785], [1.753, 3.34, 2.912], [3.605, 8.728, 5.546], [8.763, 3.88, 2.345], [7.626, 5.792, 3.679], [1.076, 1.641, 6.471], [8.15, 7.46, 5.67], [9.321, 9.119, 1.51]], "Si": [[3.173, 1.9, 0.382], [0.451, 8.23, 8.401], [1.641, 6.908, 2.526], [9.118, 5.217, 3.233], [9.216, 9.857, 2.987], [9.281, 8.605, 5.726], [2.456, 1.834, 5.708], [6.169, 9.703, 3.742], [2.647, 4.307, 3.902], [8.535, 9.671, 0.172], [3.35, 9.496, 2.284], [0.489, 6.026, 0.486], [5.034, 3.803, 2.07], [4.579, 9.846, 6.183], [1.569, 1.694, 2.881], [2.779, 4.578, 6.88], [7.342, 0.911, 6.286], [0.776, 3.39, 9.005], [6.976, 6.957, 4.647], [2.893, 7.835, 9.978], [7.936, 2.195, 8.957]], "Ta": [[8.084, 2.131, 2.152], [5.361, 4.368, 9.456], [5.729, 10.027, 9.048], [4.759, 6.406, 7.369], [2.161, 7.558, 5.227]], "Y": [[5.922, 7.416, 1.361], [9.763, 3.163, 5.992]]}}, "structure_relaxed_by_dft": {"cubic_cell_side_angstrom": 10.06, "positions_angstrom": {"N": [[4.263, 4.466, 7.72], [6.948, 8.935, 0.093], [2.908, 6.221, 6.445], [8.279, 1.281, 0.385], [4.041, 8.652, 0.928], [2.121, 6.64, 0.866], [0.029, 6.248, 2.129], [2.613, 3.579, 5.471], [9.919, 1.376, 2.854], [4.086, 3.357, 0.677], [2.158, 5.984, 3.905], [0.602, 8.102, 6.607], [2.296, 8.405, 3.156], [7.006, 0.991, 8.049], [5.974, 0.24, 5.447], [2.575, 0.968, 1.691], [6.337, 8.117, 3.571], [7.562, 0.486, 3.177], [6.882, 3.386, 9.296]], "O": [[0.465, 4.424, 0.112], [9.415, 2.766, 8.444], [3.949, 7.017, 8.931], [2.248, 1.171, 4.239], [0.058, 6.784, 9.175], [5.845, 6.419, 5.691], [4.681, 0.048, 3.086], [9.454, 9.265, 8.951], [6.224, 2.824, 2.359], [9.718, 4.808, 4.567], [1.945, 8.61, 9.019], [8.566, 9.924, 6.244], [6.187, 6.0, 8.591], [1.887, 2.287, 9.502], [1.384, 4.213, 7.723], [9.72, 8.881, 4.17], [4.189, 4.268, 3.346], [3.574, 1.1, 6.508], [5.035, 9.081, 7.61], [4.305, 1.051, 9.604], [5.625, 5.22, 1.25], [7.82, 2.349, 5.854], [1.758, 3.36, 2.903], [3.651, 8.699, 5.555], [8.725, 3.913, 2.275], [7.594, 5.893, 3.518], [0.951, 1.714, 6.434], [8.169, 7.404, 5.637], [9.265, 9.085, 1.579]], "Si": [[3.196, 1.926, 0.391], [0.504, 8.184, 8.392], [1.676, 6.916, 2.522], [9.092, 5.25, 3.164], [9.182, 9.897, 3.016], [9.266, 8.589, 5.72], [2.348, 1.845, 5.704], [6.125, 9.778, 3.787], [2.641, 4.329, 3.898], [8.535, 9.594, 0.206], [3.352, 9.523, 2.272], [0.564, 6.005, 0.482], [5.0, 3.856, 2.019], [4.526, 9.888, 6.223], [1.538, 1.725, 2.866], [2.778, 4.561, 6.865], [7.324, 0.905, 6.322], [0.809, 3.366, 9.02], [6.975, 6.966, 4.611], [2.994, 7.775, 9.979], [7.936, 2.151, 9.004]], "Ta": [[8.03, 2.167, 2.163], [5.396, 4.385, 9.406], [5.733, 9.991, 9.113], [4.821, 6.373, 7.322], [2.19, 7.546, 5.25]], "Y": [[5.939, 7.431, 1.481], [9.671, 3.322, 6.079]]}}, "run_times": ["a learned potential's quench at 7 K/ps in LAMMPS, 4 melts to a run, 4 runs (398 to 403 atoms): 3,287 to 3,495 s each on 4 vCPUs (AMD EPYC, Intel Xeon).", "a learned potential's quench of 6 small cells in LAMMPS (82 atoms): 223 s on 4 vCPUs (AMD EPYC).", "r²SCAN relaxation, 6 runs (76 to 82 atoms): 25 to 60 s each on 16 vCPUs (AMD EPYC, Intel Xeon).", "r²SCAN single point, 6 runs (76 to 82 atoms): 5 to 22 s each on 16 vCPUs (AMD EPYC, Intel Xeon).", "HSE06 single point, 6 runs (76 to 82 atoms): 12 to 19 s each on 16 vCPUs (AMD EPYC, Intel Xeon)."]}